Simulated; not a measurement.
{"formula": "K4InO3", "space_group": "P-1", "property": "orbital make-up of the electronic states", "method": {"name": "r²SCAN, with Löwdin's projections of the states", "program": "our DFT code", "known_error": "In our tests on 61 crystals, our DFT code and VASP agreed within 0.05 eV on a centre and 1 point on a share nine times in ten, but another choice of orbitals often changes a share by 10 to 60% of itself, and typically moves a centre by 0.1 eV, or by 0.3 for an early metal's d and 0.7 for a metal's p."}, "notes": ["Our DFT code projects the states on free atoms' orbitals, made orthogonal by Löwdin's method, and our own script averages over energy, so counts and shares are approximate.", "A shell's centre is the mean energy of the middle 80% of its filled states, over all its element's atoms, and its marks are the means around their 10% and 90% points. Its count includes its share of the bonds, so a formally empty shell has one too.", "What a shell has below the lowest energy that is counted, as in the 2s bands of N, O and F, is left out, so its count can be short.", "Energies are from the valence-band top, and states are counted down to −12 eV, or −17 for K 3p and In 5s. A shell may have gaps between its marks, so its centre is a mean and needn't be a level. Weight in a distant band can pull a mark far out, and the centre too.", "The shares of the highest filled and the lowest empty state are means over any states that are degenerate with them. Those within 0.3 eV can differ, since a flatter band nearby can outweigh that state.", "These states are calculated without spin–orbit coupling, which would split In 5p.", "The remaining notes are on the crystal's structure and ground state.", "The gap of an oxide of Zn, Cd, In or tetravalent Sn in r²SCAN is often half the real one."], "caution": "Some of these results are doubtful; see the notes after them.", "values": {"filled_shells": {"K 3p": {"electrons_per_atom": 5.9, "centre_eV": -13.76, "lower_mark_eV": -14.1, "upper_mark_eV": -13.3}, "In 5s": {"electrons_per_atom": 0.8, "centre_eV": -4.39, "lower_mark_eV": -4.9, "upper_mark_eV": -1.6}, "In 5p": {"electrons_per_atom": 1.1, "centre_eV": -2.04, "lower_mark_eV": -3.4, "upper_mark_eV": -0.3}, "O 2p": {"electrons_per_atom": 5.2, "centre_eV": -1.52, "lower_mark_eV": -2.7, "upper_mark_eV": -0.9}}, "shares_within_0.3_eV_of_the_valence_band_top_percent": {"O 2p": 62, "In 5p": 17, "In 5s": 9, "the rest": 12}, "shares_within_0.3_eV_of_the_conduction_band_bottom_percent": {"O 2p": 11, "In 5s": 7, "In 5p": 5, "the rest": 78}, "shares_of_the_highest_filled_state_percent": {"O 2p": 65, "In 5p": 17, "In 5s": 11, "the rest": 7}, "shares_of_the_lowest_empty_state_percent": {"O 2p": 10, "In 5s": 7, "In 5p": 1, "the rest": 82}}, "structure": {"cell": {"a": 6.759, "b": 6.973, "c": 8.93, "alpha": 69.06, "beta": 82.29, "gamma": 60.71}, "sites": [["K", "2i", 0.0947, 0.4087, 0.1934], ["K", "2i", 0.2507, 0.9935, 0.0082], ["K", "2i", 0.2888, 0.1235, 0.6199], ["K", "2i", 0.2871, 0.7363, 0.4134], ["In", "2i", 0.3909, 0.5787, 0.8372], ["O", "2i", 0.0677, 0.8781, 0.7925], ["O", "2i", 0.3518, 0.3149, 0.8039], ["O", "2i", 0.4259, 0.3293, 0.3597]], "relaxed_in": "r²SCAN", "starting_structure": "a guess, made by putting other elements into another crystal's structure, and relaxing or resizing it with learned potentials"}, "ground_state": {"method": "r²SCAN", "program": "our DFT code", "energy_above_hull_meV_per_atom": 5, "magnetic_order": "none"}, "notes_on_the_results": {"notes": ["The highest energy at which K 3p holds most of the states is −13.34 eV, with no empty range between that and the next filled states.", "The rest of the states lies in shells that aren't named, such as most elements' outer s, or in no orbital, as between the atoms. At the conduction-band bottom it is so large that the named shells are a poor description. Most metals' empty p shells aren't projected on, so their neighbours' counts and shares take in part of that weight."]}, "run_times": {"this_property": ["Our DFT code, r²SCAN single point with density of states (16 atoms, 75 k-points, 700-point k-mesh for the density of states): 1.7 min on 16 vCPUs (Intel Xeon)."]}}